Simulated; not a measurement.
{"material": "P-3m1 BaMg₂Bi₂(10-11) on P4₂/mmc PtS(110)", "family": "junctions of semiconductors and insulators", "design": {"substrate": "PtS", "film": "BaMg2Bi2", "fit": 1}, "method": "One abrupt interface between two stoichiometric slabs in vacuum, at 0 K, with the film strained to the substrate. Indices are on the axes of each space group's standard setting. Each crystal was relaxed beforehand in r²SCAN+rVV10 in VASP. The learned potential PET-MAD ranked its faces and endings, and with D3 chose the arrangement, and but for magnetic metals and some other magnets set the film's thinning and inner displacements and each slab's far face, which DFT holds as they are. r²SCAN+rVV10 in our DFT code (PAW, 480 eV, dipole correction) relaxed up to 6 Å on each side of the interface, and the same atoms of each slab alone, for up to three pairs of endings. The values are those of the pair with the highest work of separation less the cost of its two cuts, which is the potential's less what the bare slabs gain in DFT. Band edges are those of the unstrained bulk crystals in HSE06, plus any spin–orbit shift, lined up by the atoms' potentials in each slab's middle, and followed to the interface along any field there. The spin–orbit shifts of BaMg₂Bi₂ are HSE06's own, on that build. They're how far the whole zone's edges move, against the mean potential, when the coupling is turned on. The spin–orbit shifts of PtS are from r²SCAN in VASP.", "check_against_measurements": {"summary": "The valence offsets were compared with published measurements on 103 pairs, whatever face was measured, and the conduction offsets on 40, many of them derived from measured gaps. They were 0.91 and 0.93 eV off (root mean square). Half of the valence offsets were within 0.38 eV, but 19 missed by over 1 eV, and the worst by 3.9 eV. Sorted afterwards, those with a face that is said to be made neutral by a partly filled plane, or with a warning of a field, did no better than predicting no change, and those with a gap of over 6 eV were about 1.2 eV off. The work and the dipole are unchecked. About a fifth of the library was added after this comparison: most of its magnets, ordered alloys and semimetals, every crystal of over 24 atoms, and those with Pr, Nd or a noble gas.", "properties": {"valence offset": {"bar": "missed, with a mean error in a change of 0.92 eV, against a bar of 0.35 and 1.76 for predicting no change", "least_change_taken_as_resolved": "0.95 eV"}, "conduction offset": {"bar": "missed, with a mean error in a change of 0.70 eV, against a bar of 0.35 and 1.42 for predicting no change", "least_change_taken_as_resolved": "0.95 eV"}}}, "warnings": ["Nothing tests how far the two crystals would react in time, or whether this interface could be grown. Other faces, endings or oxygen contents can give very different values."], "caution": "Some of these results are doubtful; see the notes after them.", "substrate": {"formula": "PtS", "space_group": "P4_2/mmc", "lattice_lengths_A": [3.476, 3.476, 6.121], "face": "(110)", "cells_in_the_ending": 1, "outer_planes_before_relaxing": "Pt, S₂ at 1.2 Å, Pt₂ at 2.5 Å (the cut goes through a plane of Pt₂, and leaves it partly filled, with Pt)", "on_the_relaxed_bare_face": "each element's outermost atom lies at a depth of 0.0 Å for Pt and 0.0 Å for S", "hse06_gap_eV": 1.54, "r2scan_rvv10_gap_without_spin_orbit_coupling_eV": 0.8, "spin_orbit_coupling_included": true, "bare_ionisation_energy_eV": 6.25, "bare_electron_affinity_eV": 4.71}, "film": {"formula": "BaMg2Bi2", "space_group": "P-3m1", "lattice_lengths_A": [4.86, 4.86, 8.248], "face": "(10-11)", "cells_in_the_ending": 1, "outer_planes_before_relaxing": "Mg, BaBi at 1.0 Å, Bi at 1.3 Å, Mg at 2.2 Å", "on_the_relaxed_bare_face": "each element's outermost atom lies at a depth of 0.0 Å for Mg, 0.3 Å for Bi and 0.6 Å for Ba", "note": "The lattice lengths are the unstrained crystal's, and the bare levels the strained film's.", "hse06_gap_eV": 0.49, "r2scan_rvv10_gap_without_spin_orbit_coupling_eV": 1.05, "spin_orbit_coupling_included": true, "bare_ionisation_energy_eV": 3.27, "bare_electron_affinity_eV": 2.78}, "fit": "2 cells of BaMg₂Bi₂(10-11) on 3 of PtS(110), with [1-210] along [1-10], in 90.3 Å² and 168 atoms; the film is strained by +1.1% and −0.8% in the plane and +0.1% along its normal", "values": {"valence_offset_eV": 1.24, "conduction_offset_eV": 0.19, "work_of_separation_J_per_m2": 1.48, "shortest_distance_across_A": 2.43, "interface_dipole_eV": -1.73, "alignment": "staggered (type II), with the lower conduction edge in PtS and the higher valence edge in BaMg₂Bi₂"}, "standard_errors": {}, "definitions": {"valence_offset_eV": "The film's valence edge less the substrate's.", "conduction_offset_eV": "The film's conduction edge less the substrate's.", "work_of_separation_J_per_m2": "The energy to part the interface into two relaxed slabs, with the film still strained.", "shortest_distance_across_A": "The shortest distance between an atom of the substrate and one of the film.", "interface_dipole_eV": "How far joining raises the film's levels against the substrate's, from where a common vacuum level puts them."}, "search": ["the learned potential PET-MAD, with D3's dispersion, relaxed 32 placings, and has a work of separation of 1.58 J/m² for this one", "PtS ends, before relaxing and in one cell of its face, in Pt, S₂ at 1.2 Å, Pt₂ at 2.5 Å (the cut goes through a plane of Pt₂, and leaves it partly filled, with Pt)", "BaMg₂Bi₂ ends, before relaxing and in one cell of its face, in Mg, BaBi at 1.0 Å, Bi at 1.3 Å, Mg at 2.2 Å"], "other_endings": [], "bonding": "shortest distance across 2.43 Å (Mg–S, the film's atom first); contacts within 1.17 times their covalent radii and 0.7 Å of both atoms' shortest: Mg–S 4.4 per nm² at 2.43–2.69 Å, Bi–Pt 5.5 per nm² at 2.65–2.88 Å, Mg–Pt 7.8 per nm² at 2.67–3.22 Å, Ba–S 4.4 per nm² at 3.06–3.32 Å, Ba–Pt 2.2 per nm² at 3.24–3.29 Å", "structure": {"cell_A": [[4.916, 0.0, 0.0], [0.0, 18.364, 0.0], [0.0, 0.0, 56.0]], "symbols": "Pt S S Pt Pt S S Pt Pt S S Pt Pt S S Pt Pt S S Pt Pt S S Pt Pt S S Pt Pt S S Pt Pt S S Pt Pt S S Pt Pt S S Pt Pt S S Pt Pt S S Pt Pt S S Pt Pt S S Pt Pt S S Pt Pt S S Pt Pt S S Pt Pt S S Pt Pt S S Pt Pt S S Pt Pt S S Pt Pt S S Pt Pt S S Pt Pt S S Pt Pt S S Pt Pt S S Pt Mg Bi Ba Bi Mg Mg Bi Ba Bi Mg Mg Bi Ba Bi Mg Mg Bi Ba Bi Mg Mg Bi Ba Bi Mg Mg Bi Ba Bi Mg Mg Bi Ba Bi Mg Mg Bi Ba Bi Mg Mg Bi Ba Bi Mg Mg Bi Ba Bi Mg Mg Bi Ba Bi Mg Mg Bi Ba Bi Mg", "substrate_atoms": 108, "positions_from_the_learned_potential_A": [[3.3, 17.93, 6.94], [4.71, 1.29, 7.01], [0.18, 4.38, 7.02], [1.14, 18.29, 8.38], [3.75, 2.95, 8.27], [2.42, 1.51, 9.55], [2.51, 4.54, 9.56], [3.71, 18.36, 10.75], [1.25, 3.05, 10.79], [0.0, 1.53, 12.0], [0.0, 4.59, 12.0], [1.23, 0.0, 13.23], [3.69, 3.06, 13.23], [2.46, 1.53, 14.46], [2.46, 4.59, 14.46], [3.69, 0.0, 15.68], [1.23, 3.06, 15.68], [0.0, 1.53, 16.91], [0.0, 4.59, 16.91], [1.23, 0.0, 18.14], [3.69, 3.06, 18.14], [2.46, 1.53, 19.37], [2.46, 4.59, 19.37], [3.69, 0.0, 20.6], [1.23, 3.06, 20.6], [0.0, 1.53, 21.83], [0.0, 4.59, 21.83], [1.24, 18.36, 23.06], [3.7, 3.05, 23.05], [2.49, 1.51, 24.27], [2.42, 4.57, 24.2], [3.74, 18.36, 25.52], [1.13, 3.03, 25.38], [0.1, 1.51, 26.81], [4.88, 4.61, 26.61], [4.16, 3.15, 28.37], [3.3, 5.68, 6.94], [4.71, 7.41, 7.01], [0.18, 10.5, 7.02], [1.14, 6.05, 8.38], [3.75, 9.07, 8.27], [2.42, 7.63, 9.55], [2.51, 10.66, 9.56], [3.71, 6.11, 10.75], [1.25, 9.17, 10.79], [0.0, 7.65, 12.0], [0.0, 10.71, 12.0], [1.23, 6.12, 13.23], [3.69, 9.18, 13.23], [2.46, 7.65, 14.46], [2.46, 10.71, 14.46], [3.69, 6.12, 15.68], [1.23, 9.18, 15.68], [0.0, 7.65, 16.91], [0.0, 10.71, 16.91], [1.23, 6.12, 18.14], [3.69, 9.18, 18.14], [2.46, 7.65, 19.37], [2.46, 10.71, 19.37], [3.69, 6.12, 20.6], [1.23, 9.18, 20.6], [0.0, 7.65, 21.83], [0.0, 10.71, 21.83], [1.2, 6.13, 23.03], [3.69, 9.19, 23.06], [2.39, 7.68, 24.24], [2.5, 10.73, 24.3], [3.65, 6.16, 25.41], [1.22, 9.22, 25.54], [4.62, 7.82, 26.64], [0.19, 10.83, 26.79], [3.32, 9.54, 27.56], [3.3, 11.8, 6.94], [4.71, 13.53, 7.01], [0.18, 16.62, 7.02], [1.14, 12.17, 8.38], [3.75, 15.19, 8.27], [2.42, 13.76, 9.55], [2.51, 16.78, 9.56], [3.71, 12.24, 10.75], [1.25, 15.29, 10.79], [0.0, 13.77, 12.0], [0.0, 16.83, 12.0], [1.23, 12.24, 13.23], [3.69, 15.3, 13.23], [2.46, 13.77, 14.46], [2.46, 16.83, 14.46], [3.69, 12.24, 15.68], [1.23, 15.3, 15.68], [0.0, 13.77, 16.91], [0.0, 16.83, 16.91], [1.23, 12.24, 18.14], [3.69, 15.3, 18.14], [2.46, 13.77, 19.37], [2.46, 16.83, 19.37], [3.69, 12.24, 20.6], [1.23, 15.3, 20.6], [0.0, 13.77, 21.83], [0.0, 16.83, 21.83], [1.23, 12.25, 23.08], [3.7, 15.31, 23.08], [2.46, 13.79, 24.32], [2.46, 16.84, 24.31], [3.8, 12.26, 25.51], [1.21, 15.31, 25.57], [0.08, 13.74, 26.79], [4.77, 16.74, 26.84], [3.41, 14.9, 28.03], [0.53, 12.12, 49.06], [2.98, 10.68, 48.79], [0.53, 8.1, 48.5], [0.53, 14.79, 48.24], [2.99, 13.38, 47.35], [2.98, 10.25, 45.85], [0.52, 8.77, 45.0], [0.52, 15.39, 44.71], [2.98, 12.84, 44.45], [0.52, 11.37, 43.63], [0.52, 8.33, 42.04], [0.52, 16.04, 41.22], [2.98, 13.49, 40.96], [0.52, 10.94, 40.7], [2.98, 9.47, 39.88], [0.52, 15.61, 38.29], [2.98, 14.14, 37.47], [0.52, 11.59, 37.21], [2.98, 9.04, 36.95], [2.98, 16.76, 36.12], [2.98, 13.72, 34.54], [0.52, 12.25, 33.72], [2.99, 9.7, 33.42], [3.0, 16.32, 33.13], [0.54, 14.93, 32.55], [0.54, 12.16, 30.73], [3.01, 10.76, 30.02], [2.26, 18.12, 28.31], [1.11, 14.93, 29.62], [2.17, 12.46, 27.73], [2.98, 2.93, 49.06], [0.53, 1.49, 48.79], [2.99, 17.28, 48.5], [2.99, 5.61, 48.24], [0.53, 4.2, 47.35], [0.52, 1.07, 45.85], [2.98, 17.96, 45.0], [2.98, 6.21, 44.71], [0.52, 3.66, 44.45], [2.98, 2.19, 43.63], [2.98, 17.51, 42.04], [2.98, 6.86, 41.22], [0.52, 4.31, 40.96], [2.98, 1.76, 40.7], [0.52, 0.29, 39.88], [2.98, 6.43, 38.29], [0.52, 4.96, 37.47], [2.98, 2.41, 37.21], [0.52, 18.22, 36.95], [0.52, 7.57, 36.12], [0.52, 4.53, 34.54], [2.98, 3.06, 33.72], [0.58, 0.47, 33.47], [0.54, 7.18, 33.2], [3.0, 5.7, 32.55], [2.12, 3.04, 30.68], [4.58, 1.43, 30.43], [0.72, 8.12, 29.46], [3.27, 5.47, 29.71], [2.3, 4.69, 27.2]], "relaxed_positions_A": [[3.3, 17.93, 6.94], [4.71, 1.29, 7.01], [0.18, 4.38, 7.02], [1.14, 18.29, 8.38], [3.75, 2.95, 8.27], [2.42, 1.51, 9.55], [2.51, 4.54, 9.56], [3.71, 18.36, 10.75], [1.25, 3.05, 10.79], [0.0, 1.53, 12.0], [0.0, 4.59, 12.0], [1.23, 0.0, 13.23], [3.69, 3.06, 13.23], [2.46, 1.53, 14.46], [2.46, 4.59, 14.46], [3.69, 0.0, 15.68], [1.23, 3.06, 15.68], [0.0, 1.53, 16.91], [0.0, 4.59, 16.91], [1.23, 0.0, 18.14], [3.69, 3.06, 18.14], [2.46, 1.53, 19.37], [2.46, 4.59, 19.37], [3.69, 0.0, 20.6], [1.23, 3.06, 20.6], [0.0, 1.53, 21.83], [0.0, 4.59, 21.83], [1.26, 18.37, 23.05], [3.69, 3.06, 23.04], [2.5, 1.52, 24.28], [2.43, 4.59, 24.23], [3.8, 18.39, 25.51], [1.12, 3.03, 25.4], [0.2, 1.46, 26.81], [4.85, 4.54, 26.67], [4.21, 2.98, 28.39], [3.3, 5.68, 6.94], [4.71, 7.41, 7.01], [0.18, 10.5, 7.02], [1.14, 6.05, 8.38], [3.75, 9.07, 8.27], [2.42, 7.63, 9.55], [2.51, 10.66, 9.56], [3.71, 6.11, 10.75], [1.25, 9.17, 10.79], [0.0, 7.65, 12.0], [0.0, 10.71, 12.0], [1.23, 6.12, 13.23], [3.69, 9.18, 13.23], [2.46, 7.65, 14.46], [2.46, 10.71, 14.46], [3.69, 6.12, 15.68], [1.23, 9.18, 15.68], [0.0, 7.65, 16.91], [0.0, 10.71, 16.91], [1.23, 6.12, 18.14], [3.69, 9.18, 18.14], [2.46, 7.65, 19.37], [2.46, 10.71, 19.37], [3.69, 6.12, 20.6], [1.23, 9.18, 20.6], [0.0, 7.65, 21.83], [0.0, 10.71, 21.83], [1.24, 6.13, 23.02], [3.68, 9.18, 23.06], [2.42, 7.67, 24.27], [2.47, 10.72, 24.3], [3.67, 6.15, 25.48], [1.15, 9.19, 25.49], [4.75, 7.74, 26.74], [0.05, 10.71, 26.76], [3.46, 9.39, 27.88], [3.3, 11.8, 6.94], [4.71, 13.53, 7.01], [0.18, 16.62, 7.02], [1.14, 12.17, 8.38], [3.75, 15.19, 8.27], [2.42, 13.76, 9.55], [2.51, 16.78, 9.56], [3.71, 12.24, 10.75], [1.25, 15.29, 10.79], [0.0, 13.77, 12.0], [0.0, 16.83, 12.0], [1.23, 12.24, 13.23], [3.69, 15.3, 13.23], [2.46, 13.77, 14.46], [2.46, 16.83, 14.46], [3.69, 12.24, 15.68], [1.23, 15.3, 15.68], [0.0, 13.77, 16.91], [0.0, 16.83, 16.91], [1.23, 12.24, 18.14], [3.69, 15.3, 18.14], [2.46, 13.77, 19.37], [2.46, 16.83, 19.37], [3.69, 12.24, 20.6], [1.23, 15.3, 20.6], [0.0, 13.77, 21.83], [0.0, 16.83, 21.83], [1.25, 12.25, 23.07], [3.68, 15.31, 23.07], [2.47, 13.79, 24.32], [2.47, 16.85, 24.31], [3.77, 12.24, 25.53], [1.16, 15.3, 25.54], [0.22, 13.66, 26.77], [4.78, 16.74, 26.77], [3.49, 14.18, 28.28], [0.29, 11.96, 49.23], [2.75, 10.52, 48.95], [0.29, 7.95, 48.66], [0.29, 14.64, 48.41], [2.75, 13.23, 47.52], [2.74, 10.1, 46.01], [0.28, 8.62, 45.17], [0.28, 15.23, 44.88], [2.74, 12.68, 44.62], [0.28, 11.21, 43.8], [0.28, 8.17, 42.21], [0.28, 15.89, 41.39], [2.74, 13.34, 41.13], [0.28, 10.79, 40.86], [2.74, 9.32, 40.04], [0.28, 15.46, 38.45], [2.74, 13.99, 37.63], [0.28, 11.44, 37.37], [2.74, 8.89, 37.11], [2.74, 16.6, 36.29], [2.74, 13.56, 34.7], [0.28, 12.09, 33.88], [2.78, 9.55, 33.64], [2.74, 16.17, 33.25], [0.27, 14.75, 32.68], [0.35, 11.86, 30.93], [2.81, 10.4, 30.25], [2.31, 17.73, 28.31], [1.05, 14.51, 29.72], [2.09, 11.98, 27.73], [2.75, 2.78, 49.23], [0.29, 1.34, 48.95], [2.75, 17.13, 48.66], [2.75, 5.45, 48.41], [0.29, 4.05, 47.52], [0.28, 0.92, 46.01], [2.74, 17.8, 45.17], [2.74, 6.05, 44.88], [0.28, 3.5, 44.62], [2.74, 2.03, 43.8], [2.74, 17.36, 42.21], [2.74, 6.71, 41.39], [0.28, 4.16, 41.13], [2.74, 1.6, 40.86], [0.28, 0.14, 40.04], [2.74, 6.28, 38.45], [0.28, 4.81, 37.63], [2.74, 2.26, 37.37], [0.28, 18.07, 37.11], [0.28, 7.42, 36.29], [0.28, 4.38, 34.7], [2.74, 2.91, 33.88], [0.28, 0.34, 33.6], [0.36, 7.03, 33.36], [2.83, 5.54, 32.69], [2.18, 2.68, 30.88], [4.66, 1.14, 30.32], [0.65, 7.67, 29.72], [3.22, 5.15, 29.86], [2.29, 4.59, 27.29]], "largest_force_eV_per_A": 0.078}, "notes_on_the_results": {"warnings": ["PtS's bare levels, and so the dipole, are those of its partly filled plane, and may be far from a real surface's. So may the line-up, where the crystals hardly bond.", "The joined cell has next to no gap in r²SCAN, so the offsets depend on how the states there are filled.", "The joined cell has rearranged, moving an atom of Mg in BaMg₂Bi₂ by 2.7 Å, and another search could end elsewhere.", "The crystals have begun to react or mix, and the values include that. These atoms have lost at least half of their shortest bonds to their own crystal, and are bonded to the other: 1 Pt of PtS (from S to Mg) and 1 Mg of BaMg₂Bi₂ (from Bi to S).", "Alone, the slab of PtS has rearranged, moving an atom of Pt by 1.3 Å. Its bare levels are that slab's, and the work is measured against it.", "The comparison with measurements had no search of the whole zone, and took every spin–orbit shift from r²SCAN, so it doesn't test how the edges of BaMg₂Bi₂ are found here."]}, "run_times": ["structure search with the learned potential PET-MAD and D3 (168 atoms): 409 s on 16 vCPUs (AMD EPYC).", "r²SCAN+rVV10 potentials and edges of a bulk crystal in our DFT code, 2 runs (4 to 5 atoms): 4 to 8 s each on 16 vCPUs (AMD EPYC, Intel Xeon).", "HSE06 band edges of a bulk crystal in our DFT code, 2 runs (4 to 5 atoms): 8 to 9 s each on 16 vCPUs (AMD EPYC, Intel Xeon).", "r²SCAN+rVV10 relaxation of a slab in our DFT code, 3 runs (60 to 168 atoms): 222 to 3,069 s each on 16 vCPUs (Intel Xeon).", "r²SCAN+rVV10 single point of a slab in our DFT code, 3 runs (60 to 168 atoms): 96 to 295 s each on 16 vCPUs (AMD EPYC, Intel Xeon).", "HSE06 band edges of PtS, at listed points and over the zone, in our DFT code (4 atoms): 7 s on 16 vCPUs (AMD EPYC).", "HSE06 band edges of BaMg₂Bi₂, at listed points and over the zone, in our DFT code (5 atoms): 14 s on 16 vCPUs (Intel Xeon).", "HSE06 band edges of BaMg₂Bi₂ over the zone, without and with spin–orbit coupling, each started from r²SCAN, in our DFT code (5 atoms): 392 s on 16 vCPUs (Intel Xeon)."]}